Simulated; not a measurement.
{"material": "P3₁21 Se(10-10) on P6₃/mmc WSe₂(0001)", "family": "junctions of semiconductors and insulators", "design": {"substrate": "WSe2", "film": "Se", "fit": 1}, "method": "One abrupt interface between two stoichiometric slabs in vacuum, at 0 K, with the film strained to the substrate. Indices are on the axes of each space group's standard setting. Each crystal was relaxed beforehand in r²SCAN+rVV10 in VASP. The learned potential PET-MAD ranked its faces and endings, and with D3 chose the arrangement, and but for magnetic metals and some other magnets set the film's thinning and inner displacements and each slab's far face, which DFT holds as they are. r²SCAN+rVV10 in our DFT code (PAW, 480 eV, dipole correction) relaxed up to 6 Å on each side of the interface, and the same atoms of each slab alone, for up to three pairs of endings. The values are those of the pair with the highest work of separation less the cost of its two cuts, which is the potential's less what the bare slabs gain in DFT. Band edges are those of the unstrained bulk crystals in HSE06, plus any spin–orbit shift from r²SCAN in VASP, lined up by the atoms' potentials in each slab's middle, and followed to the interface along any field there.", "check_against_measurements": {"summary": "The valence offsets were compared with published measurements on 103 pairs, whatever face was measured, and the conduction offsets on 40, many of them derived from measured gaps. They were 0.91 and 0.93 eV off (root mean square). Half of the valence offsets were within 0.38 eV, but 19 missed by over 1 eV, and the worst by 3.9 eV. Sorted afterwards, those with a face that is said to be made neutral by a partly filled plane, or with a warning of a field, did no better than predicting no change, and those with a gap of over 6 eV were about 1.2 eV off. The work and the dipole are unchecked. About a fifth of the library was added after this comparison: most of its magnets, ordered alloys and semimetals, every crystal of over 24 atoms, and those with Pr, Nd or a noble gas.", "properties": {"valence offset": {"bar": "missed, with a mean error in a change of 0.92 eV, against a bar of 0.35 and 1.76 for predicting no change", "least_change_taken_as_resolved": "0.95 eV"}, "conduction offset": {"bar": "missed, with a mean error in a change of 0.70 eV, against a bar of 0.35 and 1.42 for predicting no change", "least_change_taken_as_resolved": "0.95 eV"}}}, "warnings": ["Nothing tests how far the two crystals would react in time, or whether this interface could be grown. Other faces, endings or oxygen contents can give very different values."], "substrate": {"formula": "WSe2", "space_group": "P6_3/mmc", "lattice_lengths_A": [3.299, 3.299, 13.083], "face": "(0001)", "cells_in_the_ending": 1, "outer_planes_before_relaxing": "Se, W at 1.7 Å", "on_the_relaxed_bare_face": "each element's outermost atom lies at a depth of 0.0 Å for Se and 1.7 Å for W", "hse06_gap_eV": 1.42, "r2scan_rvv10_gap_without_spin_orbit_coupling_eV": 1.12, "spin_orbit_coupling_included": true, "bare_ionisation_energy_eV": 5.12, "bare_electron_affinity_eV": 3.7}, "film": {"formula": "Se", "space_group": "P3_121", "lattice_lengths_A": [4.312, 4.312, 5.031], "face": "(10-10)", "cells_in_the_ending": 1, "outer_planes_before_relaxing": "Se, Se at 0.9 Å, Se at 1.7 Å", "note": "The lattice lengths are the unstrained crystal's, and the bare levels the strained film's.", "hse06_gap_eV": 1.57, "r2scan_rvv10_gap_without_spin_orbit_coupling_eV": 1.09, "spin_orbit_coupling_included": true, "bare_ionisation_energy_eV": 5.36, "bare_electron_affinity_eV": 3.79}, "fit": "4 cells of Se(10-10) on 9 of WSe₂(0001), with [2-423] along [11-20], in 84.8 Å² and 180 atoms; the film is strained by −0.6% and −1.6% in the plane and +2.0% along its normal", "values": {"valence_offset_eV": -0.25, "conduction_offset_eV": -0.09, "work_of_separation_J_per_m2": 0.26, "shortest_distance_across_A": 3.34, "interface_dipole_eV": -0.0, "alignment": "between types I and II, as the two conduction edges are nearly level"}, "standard_errors": {}, "definitions": {"valence_offset_eV": "The film's valence edge less the substrate's.", "conduction_offset_eV": "The film's conduction edge less the substrate's.", "work_of_separation_J_per_m2": "The energy to part the interface into two relaxed slabs, with the film still strained.", "shortest_distance_across_A": "The shortest distance between an atom of the substrate and one of the film.", "interface_dipole_eV": "How far joining raises the film's levels against the substrate's, from where a common vacuum level puts them."}, "search": ["the learned potential PET-MAD, with D3's dispersion, relaxed 32 placings, and has a work of separation of 0.28 J/m² for this one", "WSe₂ ends, before relaxing and in one cell of its face, in Se, W at 1.7 Å", "Se ends, before relaxing and in one cell of its face, in Se, Se at 0.9 Å, Se at 1.7 Å", "Se is chiral, and the search may have laid it in either hand"], "other_endings": [], "bonding": "shortest distance across 3.34 Å (Se–Se, the film's atom first); contacts within 1.17 times their covalent radii and 0.7 Å of both atoms' shortest: none", "structure": {"cell_A": [[9.898, 0.0, 0.0], [-4.949, 8.572, 0.0], [0.0, 0.0, 60.48]], "symbols": "Se W Se Se W Se Se W Se Se W Se Se W Se Se W Se Se W Se Se W Se Se W Se Se W Se Se W Se Se W Se Se W Se Se W Se Se W Se Se W Se Se W Se Se W Se Se W Se Se W Se Se W Se Se W Se Se W Se Se W Se Se W Se Se W Se Se W Se Se W Se Se W Se Se W Se Se W Se Se W Se Se W Se Se W Se Se W Se Se W Se Se Se Se Se Se Se Se Se Se Se Se Se Se Se Se Se Se Se Se Se Se Se Se Se Se Se Se Se Se Se Se Se Se Se Se Se Se Se Se Se Se Se Se Se Se Se Se Se Se Se Se Se Se Se Se Se Se Se Se Se Se Se Se Se Se Se Se Se Se Se Se Se", "substrate_atoms": 108, "positions_from_the_learned_potential_A": [[1.66, 0.95, 6.59], [0.0, 1.9, 8.26], [1.65, 0.95, 9.92], [-0.0, 1.9, 13.23], [1.65, 0.95, 14.9], [-0.0, 1.9, 16.57], [1.65, 0.95, 19.78], [-0.0, 1.9, 21.44], [1.65, 0.95, 23.11], [-0.01, 1.91, 26.42], [1.64, 0.96, 28.08], [-0.02, 1.91, 29.75], [0.01, 3.8, 6.59], [-1.65, 4.76, 8.26], [0.0, 3.8, 9.92], [-1.65, 4.76, 13.23], [-0.0, 3.81, 14.9], [-1.65, 4.76, 16.57], [-0.0, 3.81, 19.78], [-1.65, 4.76, 21.44], [-0.0, 3.81, 23.11], [-1.66, 4.77, 26.42], [-0.01, 3.82, 28.08], [-1.66, 4.77, 29.75], [-1.64, 6.66, 6.59], [-3.3, 7.61, 8.26], [-1.65, 6.66, 9.92], [-3.3, 7.62, 13.23], [-1.65, 6.67, 14.9], [-3.3, 7.62, 16.57], [-1.65, 6.67, 19.78], [-3.3, 7.62, 21.44], [-1.65, 6.67, 23.11], [-3.3, 7.63, 26.42], [-1.66, 6.67, 28.08], [-3.31, 7.63, 29.75], [4.96, 0.95, 6.59], [3.3, 1.9, 8.26], [4.95, 0.95, 9.92], [3.3, 1.9, 13.23], [4.95, 0.95, 14.9], [3.3, 1.9, 16.57], [4.95, 0.95, 19.78], [3.3, 1.9, 21.44], [4.95, 0.95, 23.11], [3.29, 1.91, 26.42], [4.94, 0.96, 28.08], [3.29, 1.91, 29.75], [3.31, 3.8, 6.59], [1.65, 4.76, 8.26], [3.3, 3.8, 9.92], [1.65, 4.76, 13.23], [3.3, 3.81, 14.9], [1.65, 4.76, 16.57], [3.3, 3.81, 19.78], [1.65, 4.76, 21.44], [3.3, 3.81, 23.11], [1.64, 4.77, 26.42], [3.28, 3.82, 28.08], [1.64, 4.77, 29.75], [1.66, 6.66, 6.59], [0.0, 7.61, 8.26], [1.65, 6.66, 9.92], [-0.0, 7.62, 13.23], [1.65, 6.67, 14.9], [-0.0, 7.62, 16.57], [1.65, 6.67, 19.78], [-0.0, 7.62, 21.44], [1.65, 6.67, 23.11], [-0.01, 7.62, 26.42], [1.64, 6.67, 28.07], [-0.01, 7.63, 29.74], [8.25, 0.95, 6.59], [6.6, 1.9, 8.26], [8.25, 0.95, 9.92], [6.6, 1.9, 13.23], [8.25, 0.95, 14.9], [6.6, 1.9, 16.57], [8.25, 0.95, 19.78], [6.6, 1.9, 21.44], [8.25, 0.95, 23.11], [6.59, 1.91, 26.42], [8.23, 0.96, 28.08], [6.58, 1.91, 29.75], [6.61, 3.8, 6.59], [4.95, 4.76, 8.26], [6.6, 3.8, 9.92], [4.95, 4.76, 13.23], [6.6, 3.81, 14.9], [4.95, 4.76, 16.57], [6.6, 3.81, 19.78], [4.95, 4.76, 21.44], [6.6, 3.81, 23.11], [4.94, 4.77, 26.41], [6.59, 3.82, 28.08], [4.93, 4.78, 29.73], [4.96, 6.66, 6.59], [3.3, 7.61, 8.26], [4.95, 6.66, 9.92], [3.3, 7.62, 13.23], [4.95, 6.67, 14.9], [3.3, 7.62, 16.57], [4.95, 6.67, 19.78], [3.3, 7.62, 21.44], [4.95, 6.67, 23.11], [3.29, 7.63, 26.41], [4.94, 6.68, 28.07], [3.29, 7.62, 29.73], [-2.35, 4.2, 53.89], [-0.27, 3.47, 53.09], [-0.71, 1.32, 52.17], [-0.46, 5.16, 49.97], [7.81, 2.31, 49.11], [1.21, 2.28, 48.24], [-2.31, 4.08, 46.17], [-0.23, 3.38, 45.3], [-0.65, 1.21, 44.43], [-0.45, 5.15, 42.36], [7.81, 2.31, 41.49], [1.21, 2.28, 40.62], [-2.31, 4.08, 38.55], [-0.21, 3.38, 37.67], [-0.63, 1.22, 36.82], [-0.38, 5.11, 34.66], [7.91, 2.28, 33.81], [1.29, 2.24, 32.97], [-4.83, 8.49, 53.89], [-2.75, 7.75, 53.09], [-3.18, 5.61, 52.17], [2.02, 0.88, 49.97], [5.34, 6.59, 49.11], [-1.27, 6.57, 48.24], [-4.78, 8.37, 46.17], [-2.7, 7.66, 45.3], [-3.12, 5.5, 44.43], [2.02, 0.87, 42.36], [5.34, 6.59, 41.49], [-1.27, 6.57, 40.62], [-4.78, 8.37, 38.55], [-2.68, 7.67, 37.69], [-3.11, 5.51, 36.83], [2.12, 0.78, 34.63], [5.4, 6.48, 33.69], [-1.14, 6.5, 32.91], [3.83, 2.06, 53.89], [5.92, 1.32, 53.09], [0.53, 7.75, 52.17], [5.73, 3.02, 49.97], [4.1, 0.16, 49.11], [7.39, 0.14, 48.24], [3.88, 1.94, 46.17], [5.96, 1.23, 45.3], [0.59, 7.64, 44.43], [5.73, 3.01, 42.36], [4.1, 0.16, 41.49], [7.39, 0.14, 40.62], [3.88, 1.94, 38.55], [5.99, 1.24, 37.72], [0.62, 7.66, 36.84], [5.82, 2.9, 34.77], [4.19, 0.1, 33.7], [7.53, 0.13, 32.95], [1.36, 6.34, 53.89], [3.44, 5.61, 53.09], [3.01, 3.47, 52.17], [3.25, 7.31, 49.97], [1.63, 4.45, 49.11], [4.92, 4.43, 48.24], [1.4, 6.23, 46.17], [3.48, 5.52, 45.3], [3.06, 3.36, 44.43], [3.26, 7.3, 42.36], [1.63, 4.45, 41.49], [4.92, 4.43, 40.62], [1.4, 6.23, 38.55], [3.51, 5.53, 37.68], [3.08, 3.36, 36.83], [3.34, 7.22, 34.63], [1.72, 4.41, 33.79], [5.0, 4.27, 33.02]], "relaxed_positions_A": [[1.66, 0.95, 6.59], [0.0, 1.9, 8.26], [1.65, 0.95, 9.92], [0.0, 1.9, 13.23], [1.65, 0.95, 14.9], [0.0, 1.9, 16.57], [1.65, 0.95, 19.78], [0.0, 1.9, 21.44], [1.65, 0.95, 23.11], [-0.01, 1.91, 26.4], [1.64, 0.96, 28.07], [-0.02, 1.91, 29.73], [0.01, 3.8, 6.59], [-1.65, 4.76, 8.26], [0.0, 3.8, 9.92], [-1.65, 4.76, 13.23], [0.0, 3.81, 14.9], [-1.65, 4.76, 16.57], [0.0, 3.81, 19.78], [-1.65, 4.76, 21.44], [0.0, 3.81, 23.11], [-1.66, 4.77, 26.4], [-0.01, 3.82, 28.07], [-1.66, 4.76, 29.73], [-1.64, 6.66, 6.59], [-3.3, 7.61, 8.26], [-1.65, 6.66, 9.92], [-3.3, 7.62, 13.23], [-1.65, 6.67, 14.9], [-3.3, 7.62, 16.57], [-1.65, 6.67, 19.78], [-3.3, 7.62, 21.44], [-1.65, 6.67, 23.11], [-3.3, 7.63, 26.4], [-1.66, 6.67, 28.07], [-3.31, 7.63, 29.74], [4.96, 0.95, 6.59], [3.3, 1.9, 8.26], [4.95, 0.95, 9.92], [3.3, 1.9, 13.23], [4.95, 0.95, 14.9], [3.3, 1.9, 16.57], [4.95, 0.95, 19.78], [3.3, 1.9, 21.44], [4.95, 0.95, 23.11], [3.29, 1.91, 26.39], [4.94, 0.96, 28.06], [3.3, 1.91, 29.73], [3.31, 3.8, 6.59], [1.65, 4.76, 8.26], [3.3, 3.8, 9.92], [1.65, 4.76, 13.23], [3.3, 3.81, 14.9], [1.65, 4.76, 16.57], [3.3, 3.81, 19.78], [1.65, 4.76, 21.44], [3.3, 3.81, 23.11], [1.63, 4.76, 26.39], [3.28, 3.81, 28.06], [1.64, 4.77, 29.73], [1.66, 6.66, 6.59], [0.0, 7.61, 8.26], [1.65, 6.66, 9.92], [0.0, 7.62, 13.23], [1.65, 6.67, 14.9], [0.0, 7.62, 16.57], [1.65, 6.67, 19.78], [0.0, 7.62, 21.44], [1.65, 6.67, 23.11], [-0.01, 7.62, 26.4], [1.64, 6.67, 28.06], [-0.0, 7.63, 29.72], [8.25, 0.95, 6.59], [6.6, 1.9, 8.26], [8.25, 0.95, 9.92], [6.6, 1.9, 13.23], [8.25, 0.95, 14.9], [6.6, 1.9, 16.57], [8.25, 0.95, 19.78], [6.6, 1.9, 21.44], [8.25, 0.95, 23.11], [6.59, 1.91, 26.39], [8.23, 0.95, 28.06], [6.58, 1.91, 29.74], [6.61, 3.8, 6.59], [4.95, 4.76, 8.26], [6.6, 3.8, 9.92], [4.95, 4.76, 13.23], [6.6, 3.81, 14.9], [4.95, 4.76, 16.57], [6.6, 3.81, 19.78], [4.95, 4.76, 21.44], [6.6, 3.81, 23.11], [4.94, 4.77, 26.39], [6.59, 3.81, 28.06], [4.93, 4.78, 29.71], [4.96, 6.66, 6.59], [3.3, 7.61, 8.26], [4.95, 6.66, 9.92], [3.3, 7.62, 13.23], [4.95, 6.67, 14.9], [3.3, 7.62, 16.57], [4.95, 6.67, 19.78], [3.3, 7.62, 21.44], [4.95, 6.67, 23.11], [3.29, 7.62, 26.39], [4.94, 6.68, 28.05], [3.29, 7.61, 29.71], [-2.35, 4.19, 53.85], [-0.27, 3.46, 53.05], [-0.7, 1.32, 52.13], [-0.45, 5.15, 49.93], [7.82, 2.3, 49.07], [1.21, 2.27, 48.2], [-2.3, 4.07, 46.13], [-0.22, 3.37, 45.26], [-0.64, 1.2, 44.39], [-0.45, 5.15, 42.32], [7.82, 2.3, 41.45], [1.21, 2.27, 40.58], [-2.3, 4.07, 38.51], [-0.19, 3.38, 37.66], [-0.63, 1.2, 36.78], [-0.39, 5.11, 34.7], [7.91, 2.29, 33.85], [1.29, 2.23, 32.98], [-4.82, 8.48, 53.85], [-2.74, 7.74, 53.05], [-3.17, 5.6, 52.13], [2.02, 0.87, 49.93], [5.34, 6.58, 49.07], [-1.26, 6.56, 48.2], [-4.78, 8.36, 46.13], [-2.7, 7.65, 45.26], [-3.12, 5.49, 44.39], [2.03, 0.86, 42.32], [5.34, 6.58, 41.45], [-1.26, 6.56, 40.58], [-4.78, 8.36, 38.51], [-2.66, 7.67, 37.67], [-3.11, 5.5, 36.79], [2.1, 0.79, 34.67], [5.41, 6.49, 33.73], [-1.16, 6.5, 32.94], [3.84, 2.05, 53.85], [5.92, 1.31, 53.05], [0.54, 7.74, 52.13], [5.73, 3.01, 49.93], [4.11, 0.15, 49.07], [7.4, 0.13, 48.2], [3.88, 1.93, 46.13], [5.96, 1.23, 45.26], [0.59, 7.63, 44.39], [5.74, 3.0, 42.32], [4.11, 0.15, 41.45], [7.4, 0.13, 40.58], [3.88, 1.93, 38.51], [6.01, 1.24, 37.69], [0.61, 7.65, 36.79], [5.81, 2.93, 34.78], [4.2, 0.1, 33.75], [7.52, 0.14, 32.96], [1.37, 6.34, 53.85], [3.45, 5.6, 53.05], [3.01, 3.46, 52.13], [3.26, 7.3, 49.93], [1.63, 4.44, 49.07], [4.92, 4.42, 48.2], [1.41, 6.22, 46.13], [3.49, 5.51, 45.26], [3.07, 3.35, 44.39], [3.27, 7.29, 42.32], [1.63, 4.44, 41.45], [4.92, 4.42, 40.58], [1.41, 6.22, 38.51], [3.52, 5.52, 37.65], [3.08, 3.35, 36.78], [3.33, 7.24, 34.65], [1.71, 4.4, 33.82], [5.01, 4.27, 33.01]], "largest_force_eV_per_A": 0.04}, "run_times": ["structure search with the learned potential PET-MAD and D3 (180 atoms): 240 s on 16 vCPUs (AMD EPYC).", "r²SCAN+rVV10 potentials and edges of a bulk crystal in our DFT code, 2 runs (3 to 6 atoms): 6 to 14 s each on 16 vCPUs (AMD EPYC, Intel Xeon).", "HSE06 band edges of a bulk crystal in our DFT code, 2 runs (3 to 6 atoms): 12 to 15 s each on 16 vCPUs (AMD EPYC).", "r²SCAN+rVV10 relaxation of a slab in our DFT code, 3 runs (72 to 180 atoms): 98 to 351 s each on 16 vCPUs (AMD EPYC, Intel Xeon).", "r²SCAN+rVV10 single point of a slab in our DFT code (180 atoms): 501 s on 60 vCPUs (Intel Xeon).", "r²SCAN+rVV10 single point of a slab in our DFT code, 2 runs (72 to 108 atoms): 74 to 348 s each on 16 vCPUs (AMD EPYC, Intel Xeon)."]}